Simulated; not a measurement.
{"material": "R-3m MgAl₂Se₄(0001) on P6₃/mmc WSe₂(0001)", "family": "junctions of semiconductors and insulators", "design": {"substrate": "WSe2", "film": "MgAl2Se4", "fit": 1}, "method": "One abrupt interface between two stoichiometric slabs in vacuum, at 0 K, with the film strained to the substrate. Indices are on the axes of each space group's standard setting. Each crystal was relaxed beforehand in r²SCAN+rVV10 in VASP. The learned potential PET-MAD ranked its faces and endings, and with D3 chose the arrangement, and but for magnetic metals and some other magnets set the film's thinning and inner displacements and each slab's far face, which DFT holds as they are. r²SCAN+rVV10 in our DFT code (PAW, 480 eV, dipole correction) relaxed up to 6 Å on each side of the interface, and the same atoms of each slab alone, for up to three pairs of endings. The values are those of the pair with the highest work of separation less the cost of its two cuts, which is the potential's less what the bare slabs gain in DFT. Band edges are those of the unstrained bulk crystals in HSE06, plus any spin–orbit shift from r²SCAN in VASP, lined up by the atoms' potentials in each slab's middle, and followed to the interface along any field there.", "check_against_measurements": {"summary": "The valence offsets were compared with published measurements on 103 pairs, whatever face was measured, and the conduction offsets on 40, many of them derived from measured gaps. They were 0.91 and 0.93 eV off (root mean square). Half of the valence offsets were within 0.38 eV, but 19 missed by over 1 eV, and the worst by 3.9 eV. Sorted afterwards, those with a face that is said to be made neutral by a partly filled plane, or with a warning of a field, did no better than predicting no change, and those with a gap of over 6 eV were about 1.2 eV off. The work and the dipole are unchecked. About a fifth of the library was added after this comparison: most of its magnets, ordered alloys and semimetals, every crystal of over 24 atoms, and those with Pr, Nd or a noble gas.", "properties": {"valence offset": {"bar": "missed, with a mean error in a change of 0.92 eV, against a bar of 0.35 and 1.76 for predicting no change", "least_change_taken_as_resolved": "0.95 eV"}, "conduction offset": {"bar": "missed, with a mean error in a change of 0.70 eV, against a bar of 0.35 and 1.42 for predicting no change", "least_change_taken_as_resolved": "0.95 eV"}}}, "known_limit": "Our DFT code often warns that a k-mesh, which is shifted off Γ, lacks the crystal's symmetry. For 107 bulk crystals with that warning, the HSE06 gaps were within 0.1 eV of VASP's. Its effect on the slabs is untested.", "warnings": ["Nothing tests how far the two crystals would react in time, or whether this interface could be grown. Other faces, endings or oxygen contents can give very different values."], "substrate": {"formula": "WSe2", "space_group": "P6_3/mmc", "lattice_lengths_A": [3.299, 3.299, 13.083], "face": "(0001)", "cells_in_the_ending": 1, "outer_planes_before_relaxing": "Se, W at 1.7 Å", "on_the_relaxed_bare_face": "each element's outermost atom lies at a depth of 0.0 Å for Se and 1.7 Å for W", "hse06_gap_eV": 1.42, "r2scan_rvv10_gap_without_spin_orbit_coupling_eV": 1.12, "spin_orbit_coupling_included": true, "bare_ionisation_energy_eV": 5.12, "bare_electron_affinity_eV": 3.7}, "film": {"formula": "MgAl2Se4", "space_group": "R-3m", "lattice_lengths_A": [3.874, 3.874, 38.571], "face": "(0001)", "cells_in_the_ending": 1, "outer_planes_before_relaxing": "Se, Al at 1.1 Å", "on_the_relaxed_bare_face": "each element's outermost atom lies at a depth of 0.0 Å for Se, 1.1 Å for Al and 4.8 Å for Mg", "note": "The lattice lengths are the unstrained crystal's, and the bare levels the strained film's.", "hse06_gap_eV": 1.96, "r2scan_rvv10_gap_without_spin_orbit_coupling_eV": 1.75, "spin_orbit_coupling_included": true, "bare_ionisation_energy_eV": 5.31, "bare_electron_affinity_eV": 3.35}, "fit": "3 cells of MgAl₂Se₄(0001) on 4 of WSe₂(0001), with [1-100] along [11-20], in 37.7 Å² and 90 atoms; the film is strained by −1.7% and −1.7% in the plane and +1.6% along its normal", "values": {"valence_offset_eV": -0.25, "conduction_offset_eV": 0.29, "work_of_separation_J_per_m2": 0.25, "shortest_distance_across_A": 3.67, "interface_dipole_eV": -0.07, "alignment": "straddling (type I), with the lower conduction edge in WSe₂ and the higher valence edge in WSe₂"}, "standard_errors": {}, "definitions": {"valence_offset_eV": "The film's valence edge less the substrate's.", "conduction_offset_eV": "The film's conduction edge less the substrate's.", "work_of_separation_J_per_m2": "The energy to part the interface into two relaxed slabs, with the film still strained.", "shortest_distance_across_A": "The shortest distance between an atom of the substrate and one of the film.", "interface_dipole_eV": "How far joining raises the film's levels against the substrate's, from where a common vacuum level puts them."}, "search": ["the learned potential PET-MAD, with D3's dispersion, relaxed 32 placings, and has a work of separation of 0.30 J/m² for this one", "WSe₂ ends, before relaxing and in one cell of its face, in Se, W at 1.7 Å", "MgAl₂Se₄ ends, before relaxing and in one cell of its face, in Se, Al at 1.1 Å"], "other_endings": [], "bonding": "shortest distance across 3.67 Å (Se–Se, the film's atom first); contacts within 1.17 times their covalent radii and 0.7 Å of both atoms' shortest: none", "structure": {"cell_A": [[6.599, 0.0, 0.0], [-3.299, 5.715, 0.0], [0.0, 0.0, 64.0]], "symbols": "Se W Se Se W Se Se W Se Se W Se Se W Se Se W Se Se W Se Se W Se Se W Se Se W Se Se W Se Se W Se Se W Se Se W Se Se W Se Se W Se Se Al Se Mg Se Al Se Se Al Se Mg Se Al Se Se Al Se Mg Se Al Se Se Al Se Mg Se Al Se Se Al Se Mg Se Al Se Se Al Se Mg Se Al Se", "substrate_atoms": 48, "positions_from_the_learned_potential_A": [[1.66, 0.95, 7.33], [0.0, 1.9, 8.99], [1.65, 0.95, 10.65], [-0.0, 1.9, 13.97], [1.65, 0.95, 15.63], [-0.0, 1.9, 17.3], [1.65, 0.95, 20.51], [-0.0, 1.9, 22.17], [1.65, 0.95, 23.84], [-0.02, 1.9, 27.15], [1.63, 0.95, 28.82], [-0.02, 1.9, 30.48], [0.01, 3.8, 7.33], [-1.65, 4.76, 8.99], [0.0, 3.8, 10.65], [-1.65, 4.76, 13.97], [-0.0, 3.81, 15.63], [-1.65, 4.76, 17.3], [-0.0, 3.81, 20.51], [-1.65, 4.76, 22.17], [-0.0, 3.81, 23.84], [-1.67, 4.76, 27.15], [-0.02, 3.81, 28.81], [-1.67, 4.77, 30.48], [4.96, 0.95, 7.33], [3.3, 1.9, 8.99], [4.95, 0.95, 10.65], [3.3, 1.9, 13.97], [4.95, 0.95, 15.63], [3.3, 1.9, 17.3], [4.95, 0.95, 20.51], [3.3, 1.9, 22.17], [4.95, 0.95, 23.84], [3.28, 1.9, 27.15], [4.93, 0.95, 28.81], [3.29, 1.9, 30.48], [3.31, 3.8, 7.33], [1.65, 4.76, 8.99], [3.3, 3.8, 10.65], [1.65, 4.76, 13.97], [3.3, 3.81, 15.63], [1.65, 4.76, 17.3], [3.3, 3.81, 20.51], [1.65, 4.76, 22.17], [3.3, 3.81, 23.84], [1.63, 4.76, 27.15], [3.28, 3.81, 28.81], [1.62, 4.75, 30.47], [-0.11, 5.32, 56.67], [0.99, 3.39, 55.57], [0.96, 3.57, 53.31], [-0.14, 5.48, 51.87], [-1.24, 3.58, 50.41], [2.06, 5.48, 48.12], [-0.14, 5.48, 47.04], [-1.24, 3.58, 43.63], [-0.14, 5.48, 42.55], [-0.14, 5.48, 40.26], [2.06, 5.48, 38.8], [0.96, 3.58, 37.35], [0.97, 3.56, 35.07], [2.07, 5.47, 34.0], [-0.11, 1.51, 56.67], [-2.31, 5.29, 55.57], [-2.34, 5.48, 53.31], [-0.14, 1.67, 51.87], [2.06, 5.48, 50.41], [2.06, 1.67, 48.12], [-0.14, 1.67, 47.04], [2.06, 5.48, 43.63], [-0.14, 1.67, 42.55], [-0.14, 1.67, 40.26], [2.06, 1.67, 38.8], [-2.34, 5.48, 37.35], [-2.33, 5.46, 35.07], [2.06, 1.65, 33.99], [3.19, 3.42, 56.67], [4.29, 1.48, 55.57], [4.26, 1.67, 53.31], [3.16, 3.58, 51.87], [2.06, 1.67, 50.41], [-1.24, 3.58, 48.12], [3.16, 3.58, 47.04], [2.06, 1.67, 43.63], [3.16, 3.58, 42.55], [3.16, 3.58, 40.26], [-1.24, 3.58, 38.8], [4.26, 1.67, 37.35], [4.26, 1.66, 35.07], [-1.23, 3.56, 33.99]], "relaxed_positions_A": [[1.66, 0.95, 7.33], [0.0, 1.9, 8.99], [1.65, 0.95, 10.65], [0.0, 1.9, 13.97], [1.65, 0.95, 15.63], [0.0, 1.9, 17.3], [1.65, 0.95, 20.51], [0.0, 1.9, 22.17], [1.65, 0.95, 23.84], [-0.02, 1.9, 27.12], [1.63, 0.95, 28.79], [-0.02, 1.9, 30.46], [0.01, 3.8, 7.33], [-1.65, 4.76, 8.99], [0.0, 3.8, 10.65], [-1.65, 4.76, 13.97], [0.0, 3.81, 15.63], [-1.65, 4.76, 17.3], [0.0, 3.81, 20.51], [-1.65, 4.76, 22.17], [0.0, 3.81, 23.84], [-1.67, 4.76, 27.12], [-0.02, 3.81, 28.79], [-1.67, 4.77, 30.45], [4.96, 0.95, 7.33], [3.3, 1.9, 8.99], [4.95, 0.95, 10.65], [3.3, 1.9, 13.97], [4.95, 0.95, 15.63], [3.3, 1.9, 17.3], [4.95, 0.95, 20.51], [3.3, 1.9, 22.17], [4.95, 0.95, 23.84], [3.29, 1.9, 27.12], [4.93, 0.95, 28.79], [3.29, 1.9, 30.45], [3.31, 3.8, 7.33], [1.65, 4.76, 8.99], [3.3, 3.8, 10.65], [1.65, 4.76, 13.97], [3.3, 3.81, 15.63], [1.65, 4.76, 17.3], [3.3, 3.81, 20.51], [1.65, 4.76, 22.17], [3.3, 3.81, 23.84], [1.63, 4.76, 27.12], [3.28, 3.81, 28.79], [1.63, 4.75, 30.45], [-0.11, 5.31, 56.7], [1.0, 3.38, 55.59], [0.96, 3.57, 53.34], [-0.14, 5.47, 51.89], [-1.24, 3.57, 50.43], [2.07, 5.48, 48.15], [-0.13, 5.48, 47.06], [-1.23, 3.57, 43.65], [-0.13, 5.48, 42.57], [-0.14, 5.47, 40.28], [2.06, 5.47, 38.82], [0.96, 3.57, 37.37], [0.96, 3.56, 35.09], [2.07, 5.48, 34.01], [-0.11, 1.5, 56.7], [-2.3, 5.29, 55.59], [-2.34, 5.47, 53.34], [-0.14, 1.66, 51.89], [2.06, 5.48, 50.43], [2.07, 1.67, 48.15], [-0.13, 1.67, 47.06], [2.07, 5.48, 43.65], [-0.13, 1.67, 42.57], [-0.14, 1.66, 40.28], [2.06, 1.66, 38.82], [-2.33, 5.47, 37.37], [-2.33, 5.47, 35.09], [2.06, 1.66, 34.0], [3.19, 3.41, 56.7], [4.29, 1.48, 55.59], [4.26, 1.66, 53.34], [3.16, 3.57, 51.89], [2.06, 1.67, 50.43], [-1.23, 3.57, 48.15], [3.17, 3.57, 47.06], [2.07, 1.67, 43.65], [3.17, 3.57, 42.57], [3.16, 3.57, 40.28], [-1.24, 3.57, 38.82], [4.26, 1.67, 37.37], [4.26, 1.66, 35.09], [-1.23, 3.56, 34.0]], "largest_force_eV_per_A": 0.015}, "run_times": ["structure search with the learned potential PET-MAD and D3 (90 atoms): 100 s on 16 vCPUs (AMD EPYC).", "r²SCAN+rVV10 potentials and edges of a bulk crystal in our DFT code, 2 runs (6 to 7 atoms): 6 to 10 s each on 16 vCPUs (AMD EPYC).", "HSE06 band edges of a bulk crystal in our DFT code, 2 runs (6 to 7 atoms): 10 to 15 s each on 16 vCPUs (AMD EPYC).", "r²SCAN+rVV10 relaxation of a slab in our DFT code, 3 runs (42 to 90 atoms): 58 to 413 s each on 16 vCPUs (AMD EPYC, Intel Xeon).", "r²SCAN+rVV10 single point of a slab in our DFT code, 3 runs (42 to 90 atoms): 22 to 133 s each on 16 vCPUs (AMD EPYC, Intel Xeon)."]}